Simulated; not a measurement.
{"material": "Ama2 Sr₂SnS₄(100) on F-43m SiC(110)", "family": "junctions of semiconductors and insulators", "design": {"substrate": "SiC", "film": "Sr2SnS4", "fit": 1}, "method": "One abrupt interface between two stoichiometric slabs in vacuum, at 0 K, with the film strained to the substrate. Indices are on the axes of each space group's standard setting. Each crystal was relaxed beforehand in r²SCAN+rVV10 in VASP. The learned potential PET-MAD ranked its faces and endings, and with D3 chose the arrangement, and but for magnetic metals and some other magnets set the film's thinning and inner displacements and each slab's far face, which DFT holds as they are. r²SCAN+rVV10 in our DFT code (PAW, 480 eV, dipole correction) relaxed up to 6 Å on each side of the interface, and the same atoms of each slab alone, for up to three pairs of endings. The values are those of the pair with the highest work of separation less the cost of its two cuts, which is the potential's less what the bare slabs gain in DFT. Band edges are those of the unstrained bulk crystals in HSE06, plus any spin–orbit shift from r²SCAN in VASP, lined up by the atoms' potentials in each slab's middle, and followed to the interface along any field there.", "check_against_measurements": {"summary": "The valence offsets were compared with published measurements on 103 pairs, whatever face was measured, and the conduction offsets on 40, many of them derived from measured gaps. They were 0.91 and 0.93 eV off (root mean square). Half of the valence offsets were within 0.38 eV, but 19 missed by over 1 eV, and the worst by 3.9 eV. Sorted afterwards, those with a face that is said to be made neutral by a partly filled plane, or with a warning of a field, did no better than predicting no change, and those with a gap of over 6 eV were about 1.2 eV off. The work and the dipole are unchecked. About a fifth of the library was added after this comparison: most of its magnets, ordered alloys and semimetals, every crystal of over 24 atoms, and those with Pr, Nd or a noble gas.", "properties": {"valence offset": {"bar": "missed, with a mean error in a change of 0.92 eV, against a bar of 0.35 and 1.76 for predicting no change", "least_change_taken_as_resolved": "0.95 eV"}, "conduction offset": {"bar": "missed, with a mean error in a change of 0.70 eV, against a bar of 0.35 and 1.42 for predicting no change", "least_change_taken_as_resolved": "0.95 eV"}}}, "known_limit": "Our DFT code often warns that a k-mesh, which is shifted off Γ, lacks the crystal's symmetry. For 107 bulk crystals with that warning, the HSE06 gaps were within 0.1 eV of VASP's. Its effect on the slabs is untested.", "warnings": ["Nothing tests how far the two crystals would react in time, or whether this interface could be grown. Other faces, endings or oxygen contents can give very different values."], "caution": "Some of these results are doubtful; see the notes after them.", "substrate": {"formula": "SiC", "space_group": "F-43m", "lattice_lengths_A": [4.35, 4.35, 4.35], "face": "(110)", "cells_in_the_ending": 1, "outer_planes_before_relaxing": "SiC, SiC at 1.5 Å", "on_the_relaxed_bare_face": "each element's outermost atom lies at a depth of 0.0 Å for C and 0.2 Å for Si", "hse06_gap_eV": 2.22, "r2scan_rvv10_gap_without_spin_orbit_coupling_eV": 1.68, "spin_orbit_coupling_included": false, "bare_ionisation_energy_eV": 6.72, "bare_electron_affinity_eV": 4.49}, "film": {"formula": "Sr2SnS4", "space_group": "Ama2", "lattice_lengths_A": [9.994, 10.327, 7.275], "face": "(100)", "cells_in_the_ending": 2, "outer_planes_before_relaxing": "Sr, S₂ at 0.5 Å, Sr₂Sn₂S₄ at 2.5 Å", "on_the_relaxed_bare_face": "each element's outermost atom lies at a depth of 0.0 Å for Sr, 0.1 Å for S and 1.9 Å for Sn", "note": "The lattice lengths are the unstrained crystal's, and the bare levels the strained film's.", "hse06_gap_eV": 3.59, "r2scan_rvv10_gap_without_spin_orbit_coupling_eV": 3.03, "spin_orbit_coupling_included": true, "bare_ionisation_energy_eV": 5.78, "bare_electron_affinity_eV": 2.2}, "fit": "2 cells of Sr₂SnS₄(100) on 6 of SiC(110), with [001] along [1-1-1], in 80.3 Å² and 200 atoms; the film is strained by +3.6% and +3.2% in the plane and −3.1% along its normal", "values": {"valence_offset_eV": -0.89, "conduction_offset_eV": 0.47, "work_of_separation_J_per_m2": 0.83, "shortest_distance_across_A": 2.19, "interface_dipole_eV": -1.82, "alignment": "straddling (type I), with the lower conduction edge in SiC and the higher valence edge in SiC"}, "standard_errors": {}, "definitions": {"valence_offset_eV": "The film's valence edge less the substrate's.", "conduction_offset_eV": "The film's conduction edge less the substrate's.", "work_of_separation_J_per_m2": "The energy to part the interface into two relaxed slabs, with the film still strained.", "shortest_distance_across_A": "The shortest distance between an atom of the substrate and one of the film.", "interface_dipole_eV": "How far joining raises the film's levels against the substrate's, from where a common vacuum level puts them."}, "search": ["the learned potential PET-MAD, with D3's dispersion, relaxed 32 placings, and has a work of separation of 0.87 J/m² for this one", "SiC ends, before relaxing and in one cell of its face, in SiC, SiC at 1.5 Å", "Sr₂SnS₄(100) is made neutral by a partly filled outer plane, and ends, before relaxing and in 2 cells of its face, in Sr, S₂ at 0.5 Å, Sr₂Sn₂S₄ at 2.5 Å"], "other_endings": [], "bonding": "shortest distance across 2.19 Å (S–Si, the film's atom first); contacts within 1.17 times their covalent radii and 0.7 Å of both atoms' shortest: S–Si 2.5 per nm² at 2.19–2.26 Å, Sr–C 3.7 per nm² at 2.59–3.00 Å, Sr–Si 1.2 per nm² at 3.19 Å", "structure": {"cell_A": [[6.152, 4.35, 0.0], [-6.152, 8.701, 0.0], [0.0, 0.0, 50.4]], "symbols": "Si C Si C Si C Si C Si C Si C Si C Si C Si C Si C Si C Si C Si C Si C Si C Si C Si C Si C Si C Si C Si C Si C Si C Si C Si C Si C Si C Si C Si C Si C Si C Si C Si C Si C Si C Si C Si C Si C Si C Si C Si C Si C Si C Si C Si C Si C Si C Si C Si C Si C Si C Si C Si C Si C Si C Si C Si C Si C Si C Si C Si C Si C Si C Si C Si C Si C Si C Si C Si C Si C Si C Si C Sr S S Sr Sn S S Sr Sn S S S S Sr Sr S S Sr Sn S S Sr Sn S S S S Sr Sr S S Sr Sn S S Sr Sn S S S S Sr Sr S S Sr Sn S S Sr Sn S S S S Sr", "substrate_atoms": 144, "positions_from_the_learned_potential_A": [[-1.54, 6.3, 6.83], [-3.08, 5.48, 6.59], [-3.08, 4.35, 8.06], [-1.54, 7.64, 8.1], [-1.54, 6.52, 9.67], [-3.08, 5.43, 9.64], [-3.08, 4.35, 11.19], [-1.54, 7.62, 11.19], [-1.54, 6.53, 12.72], [-3.08, 5.44, 12.72], [3.08, 8.7, 14.26], [-1.54, 7.61, 14.26], [-1.54, 6.53, 15.8], [-3.08, 5.44, 15.8], [3.08, 8.7, 17.34], [-1.54, 7.61, 17.34], [-1.54, 6.53, 18.88], [-3.08, 5.44, 18.89], [3.06, 8.7, 20.44], [-1.54, 7.6, 20.42], [-1.57, 6.48, 21.98], [-3.11, 5.42, 22.02], [3.04, 8.5, 23.49], [-1.56, 7.61, 23.44], [-1.54, 10.65, 6.83], [-3.08, 9.83, 6.59], [-3.08, 8.7, 8.06], [4.61, 3.29, 8.1], [-1.54, 10.87, 9.67], [-3.08, 9.79, 9.64], [-3.08, 8.7, 11.19], [4.61, 3.27, 11.19], [-1.54, 10.88, 12.72], [-3.08, 9.79, 12.72], [-3.08, 8.7, 14.26], [-1.54, 11.96, 14.26], [-1.54, 10.88, 15.8], [-3.08, 9.79, 15.8], [-3.08, 8.7, 17.34], [-1.54, 11.96, 17.34], [-1.54, 10.88, 18.88], [-3.07, 9.78, 18.88], [-3.07, 8.7, 20.43], [-1.53, 11.97, 20.41], [-1.53, 10.9, 22.0], [-3.06, 9.81, 21.99], [-3.06, 8.64, 23.49], [4.67, 3.36, 23.49], [1.53, 1.95, 6.83], [-0.0, 1.13, 6.59], [-0.0, 0.0, 8.06], [1.54, 3.29, 8.1], [1.54, 2.17, 9.67], [-0.0, 1.08, 9.64], [-0.0, 0.0, 11.19], [1.54, 3.27, 11.19], [1.54, 2.18, 12.72], [-0.0, 1.09, 12.72], [0.0, 13.05, 14.26], [1.54, 3.26, 14.26], [1.54, 2.18, 15.8], [0.0, 1.09, 15.8], [-0.0, 13.05, 17.34], [1.54, 3.26, 17.34], [1.55, 2.17, 18.87], [0.0, 1.1, 18.86], [-6.14, 8.7, 20.37], [1.55, 3.26, 20.39], [1.57, 2.19, 21.97], [0.02, 1.16, 21.89], [0.03, 12.93, 23.16], [1.56, 3.3, 23.44], [1.53, 6.3, 6.83], [-0.0, 5.48, 6.59], [-0.0, 4.35, 8.06], [1.54, 7.64, 8.1], [1.54, 6.52, 9.67], [-0.0, 5.43, 9.64], [-0.0, 4.35, 11.19], [1.54, 7.62, 11.19], [1.54, 6.53, 12.72], [-0.0, 5.44, 12.72], [0.0, 4.35, 14.26], [1.54, 7.61, 14.26], [1.54, 6.53, 15.8], [0.0, 5.44, 15.8], [0.0, 4.35, 17.34], [1.54, 7.61, 17.34], [1.54, 6.53, 18.87], [-0.0, 5.44, 18.86], [-0.01, 4.34, 20.38], [1.53, 7.6, 20.41], [1.52, 6.49, 21.97], [-0.02, 5.43, 21.94], [-0.01, 4.08, 23.21], [1.49, 7.57, 23.43], [1.53, 10.65, 6.83], [-0.0, 9.83, 6.59], [-0.0, 8.7, 8.06], [-4.62, 7.64, 8.1], [1.54, 10.87, 9.67], [-0.0, 9.79, 9.64], [-0.0, 8.7, 11.19], [-4.62, 7.62, 11.19], [1.54, 10.88, 12.72], [-0.0, 9.79, 12.72], [0.0, 8.7, 14.26], [-4.61, 7.61, 14.26], [1.54, 10.88, 15.8], [0.0, 9.79, 15.8], [-0.0, 8.7, 17.34], [-4.61, 7.61, 17.34], [-4.61, 6.53, 18.89], [0.0, 9.8, 18.87], [0.0, 8.69, 20.39], [-4.61, 7.61, 20.44], [-4.6, 6.54, 22.04], [0.0, 9.83, 21.96], [-0.01, 8.42, 23.15], [-4.63, 7.7, 23.54], [4.61, 6.3, 6.83], [3.07, 5.48, 6.59], [3.08, 4.35, 8.06], [-1.54, 3.29, 8.1], [4.61, 6.52, 9.67], [3.07, 5.43, 9.64], [3.08, 4.35, 11.19], [-1.54, 3.27, 11.19], [4.61, 6.53, 12.72], [3.08, 5.44, 12.72], [3.08, 4.35, 14.26], [-1.54, 3.26, 14.26], [4.61, 6.53, 15.8], [3.08, 5.44, 15.8], [3.08, 4.35, 17.34], [-1.54, 3.26, 17.34], [4.61, 6.53, 18.87], [3.08, 5.44, 18.87], [3.08, 4.35, 20.38], [-1.55, 3.26, 20.4], [-1.55, 2.19, 21.97], [3.08, 5.45, 21.94], [3.09, 4.15, 23.24], [-1.55, 3.26, 23.44], [4.15, 5.82, 43.81], [1.28, 6.46, 43.53], [-5.68, 8.54, 43.73], [-4.06, 10.15, 41.7], [-0.26, 5.45, 41.96], [3.41, 4.08, 41.77], [-0.54, 3.02, 41.87], [1.82, 8.52, 41.41], [-0.52, 11.78, 41.86], [-2.48, 6.32, 42.14], [-0.95, 9.45, 41.94], [0.63, 6.2, 39.84], [-5.49, 8.2, 39.9], [4.3, 5.67, 39.44], [-1.93, 7.73, 39.5], [-2.6, 10.78, 38.92], [-2.6, 4.26, 38.92], [-0.24, 4.86, 37.0], [-3.82, 10.0, 37.01], [2.63, 5.4, 37.01], [-0.02, 1.79, 37.01], [-0.24, 11.38, 37.0], [2.34, 7.83, 37.01], [-3.53, 7.58, 37.01], [-0.02, 8.32, 37.01], [-2.61, 10.78, 35.09], [-2.61, 4.26, 35.09], [4.29, 5.62, 34.59], [-1.87, 7.8, 34.59], [0.7, 6.11, 34.08], [-5.45, 8.28, 34.08], [2.05, 1.61, 32.17], [-0.44, 5.22, 32.16], [3.53, 4.13, 32.16], [-0.77, 2.83, 32.16], [2.05, 8.14, 32.17], [-0.44, 11.74, 32.16], [-2.62, 6.3, 32.16], [-0.77, 9.36, 32.16], [0.73, 6.06, 30.23], [-5.48, 8.36, 30.31], [4.16, 5.04, 29.4], [-1.76, 7.89, 29.85], [2.95, 2.23, 29.06], [-2.46, 3.67, 29.09], [0.39, 3.73, 28.43], [-3.99, 9.47, 27.28], [1.72, 5.6, 26.61], [-0.16, 1.13, 26.85], [0.16, 11.18, 25.83], [2.18, 7.87, 27.24], [-3.53, 7.2, 27.73], [0.08, 8.91, 27.76], [-2.61, 9.84, 25.32], [-3.28, 5.11, 25.44], [-1.09, 6.96, 25.92]], "relaxed_positions_A": [[-1.54, 6.3, 6.83], [-3.08, 5.48, 6.59], [-3.08, 4.35, 8.06], [-1.54, 7.64, 8.1], [-1.54, 6.52, 9.67], [-3.08, 5.43, 9.64], [-3.08, 4.35, 11.19], [-1.54, 7.62, 11.19], [-1.54, 6.53, 12.72], [-3.08, 5.44, 12.72], [3.08, 8.7, 14.26], [-1.54, 7.61, 14.26], [-1.54, 6.53, 15.8], [-3.08, 5.44, 15.8], [3.08, 8.7, 17.34], [-1.54, 7.61, 17.34], [-1.54, 6.53, 18.88], [-3.08, 5.44, 18.89], [3.06, 8.7, 20.44], [-1.54, 7.6, 20.42], [-1.57, 6.5, 21.99], [-3.1, 5.43, 22.03], [3.05, 8.51, 23.48], [-1.56, 7.62, 23.46], [-1.54, 10.65, 6.83], [-3.08, 9.83, 6.59], [-3.08, 8.7, 8.06], [4.61, 3.29, 8.1], [-1.54, 10.87, 9.67], [-3.08, 9.79, 9.64], [-3.08, 8.7, 11.19], [4.61, 3.27, 11.19], [-1.54, 10.88, 12.72], [-3.08, 9.79, 12.72], [-3.08, 8.7, 14.26], [-1.54, 11.96, 14.26], [-1.54, 10.88, 15.8], [-3.08, 9.79, 15.8], [-3.08, 8.7, 17.34], [-1.54, 11.96, 17.34], [-1.54, 10.88, 18.88], [-3.07, 9.79, 18.89], [-3.07, 8.71, 20.44], [-1.54, 11.96, 20.42], [-1.54, 10.9, 22.01], [-3.06, 9.81, 22.0], [-3.07, 8.65, 23.5], [4.66, 3.35, 23.49], [1.53, 1.95, 6.83], [-0.0, 1.13, 6.59], [-0.0, 0.0, 8.06], [1.54, 3.29, 8.1], [1.54, 2.17, 9.67], [-0.0, 1.08, 9.64], [-0.0, 0.0, 11.19], [1.54, 3.27, 11.19], [1.54, 2.18, 12.72], [0.0, 1.09, 12.72], [0.0, 13.05, 14.26], [1.54, 3.26, 14.26], [1.54, 2.18, 15.8], [0.0, 1.09, 15.8], [0.0, 13.05, 17.34], [1.54, 3.26, 17.34], [1.54, 2.18, 18.88], [-0.0, 1.1, 18.87], [-6.15, 8.7, 20.38], [1.54, 3.26, 20.4], [1.57, 2.19, 21.99], [0.01, 1.15, 21.91], [0.02, 12.95, 23.2], [1.55, 3.29, 23.47], [1.53, 6.3, 6.83], [-0.0, 5.48, 6.59], [-0.0, 4.35, 8.06], [1.54, 7.64, 8.1], [1.54, 6.52, 9.67], [-0.0, 5.43, 9.64], [-0.0, 4.35, 11.19], [1.54, 7.62, 11.19], [1.54, 6.53, 12.72], [0.0, 5.44, 12.72], [0.0, 4.35, 14.26], [1.54, 7.61, 14.26], [1.54, 6.53, 15.8], [0.0, 5.44, 15.8], [0.0, 4.35, 17.34], [1.54, 7.61, 17.34], [1.54, 6.53, 18.88], [-0.0, 5.44, 18.87], [-0.01, 4.33, 20.39], [1.53, 7.6, 20.42], [1.51, 6.49, 21.99], [-0.03, 5.43, 21.95], [-0.01, 4.09, 23.23], [1.48, 7.57, 23.47], [1.53, 10.65, 6.83], [-0.0, 9.83, 6.59], [-0.0, 8.7, 8.06], [-4.62, 7.64, 8.1], [1.54, 10.87, 9.67], [-0.0, 9.79, 9.64], [-0.0, 8.7, 11.19], [-4.62, 7.62, 11.19], [1.54, 10.88, 12.72], [0.0, 9.79, 12.72], [0.0, 8.7, 14.26], [-4.61, 7.61, 14.26], [1.54, 10.88, 15.8], [0.0, 9.79, 15.8], [0.0, 8.7, 17.34], [-4.61, 7.61, 17.34], [-4.61, 6.53, 18.89], [0.0, 9.8, 18.88], [-0.0, 8.69, 20.4], [-4.61, 7.61, 20.44], [-4.6, 6.55, 22.05], [0.0, 9.84, 21.98], [-0.01, 8.44, 23.17], [-4.64, 7.71, 23.56], [4.61, 6.3, 6.83], [3.07, 5.48, 6.59], [3.08, 4.35, 8.06], [-1.54, 3.29, 8.1], [4.61, 6.52, 9.67], [3.07, 5.43, 9.64], [3.08, 4.35, 11.19], [-1.54, 3.27, 11.19], [4.61, 6.53, 12.72], [3.08, 5.44, 12.72], [3.08, 4.35, 14.26], [-1.54, 3.26, 14.26], [4.61, 6.53, 15.8], [3.08, 5.44, 15.8], [3.08, 4.35, 17.34], [-1.54, 3.26, 17.34], [4.61, 6.53, 18.88], [3.08, 5.44, 18.87], [3.07, 4.35, 20.39], [-1.55, 3.26, 20.41], [-1.54, 2.19, 21.98], [3.07, 5.46, 21.96], [3.08, 4.17, 23.27], [-1.54, 3.24, 23.48], [4.16, 5.81, 43.8], [1.29, 6.46, 43.52], [-5.67, 8.54, 43.72], [-4.06, 10.15, 41.69], [-0.25, 5.44, 41.95], [3.42, 4.07, 41.76], [-0.53, 3.02, 41.86], [1.82, 8.51, 41.4], [-0.51, 11.78, 41.85], [-2.47, 6.32, 42.13], [-0.94, 9.44, 41.93], [0.63, 6.19, 39.83], [-5.48, 8.2, 39.89], [4.3, 5.66, 39.43], [-1.93, 7.72, 39.49], [-2.6, 10.78, 38.91], [-2.6, 4.25, 38.91], [-0.24, 4.85, 36.99], [-3.81, 10.0, 37.0], [2.63, 5.4, 37.0], [-0.01, 1.79, 37.0], [-0.24, 11.38, 36.99], [2.34, 7.82, 37.0], [-3.52, 7.57, 37.0], [-0.01, 8.31, 37.0], [-2.6, 10.77, 35.08], [-2.6, 4.25, 35.08], [4.29, 5.62, 34.58], [-1.86, 7.79, 34.58], [0.71, 6.1, 34.07], [-5.44, 8.28, 34.07], [2.05, 1.61, 32.16], [-0.43, 5.21, 32.15], [3.54, 4.12, 32.15], [-0.77, 2.83, 32.15], [2.05, 8.13, 32.16], [-0.43, 11.74, 32.15], [-2.61, 6.3, 32.15], [-0.77, 9.35, 32.15], [0.74, 6.04, 30.23], [-5.49, 8.36, 30.3], [4.12, 5.0, 29.33], [-1.73, 7.89, 29.83], [2.95, 2.18, 29.09], [-2.44, 3.66, 29.1], [0.41, 3.68, 28.39], [-3.97, 9.42, 27.29], [1.85, 5.55, 26.66], [-0.15, 1.08, 26.86], [0.16, 11.15, 25.83], [2.23, 7.85, 27.23], [-3.51, 7.15, 27.75], [0.11, 8.86, 27.75], [-2.61, 9.86, 25.35], [-3.26, 5.1, 25.45], [-1.04, 6.92, 25.9]], "largest_force_eV_per_A": 0.045}, "notes_on_the_results": {"warnings": ["Alone, the slab of SiC has states deep in its gap, as a face that isn't fully reconstructed does. Its bare levels, the dipole and the work may therefore be far from a real surface's, and so may the line-up where the crystals hardly bond.", "Sr₂SnS₄'s bare levels, and so the dipole, are those of its partly filled plane, and may be far from a real surface's. So may the line-up, where the crystals hardly bond.", "The joined cell has rearranged, moving an atom of Sr in Sr₂SnS₄ by 1.7 Å, and another search could end elsewhere."]}, "run_times": ["structure search with the learned potential PET-MAD and D3 (200 atoms): 544 s on 16 vCPUs (Intel Xeon).", "r²SCAN+rVV10 potentials and edges of a bulk crystal in our DFT code, 2 runs (2 to 14 atoms): 6 to 10 s each on 16 vCPUs (AMD EPYC, Intel Xeon).", "HSE06 band edges of a bulk crystal in our DFT code, 2 runs (2 to 14 atoms): 8 to 14 s each on 16 vCPUs (AMD EPYC, Intel Xeon).", "r²SCAN+rVV10 relaxation of a slab in our DFT code, 3 runs (56 to 200 atoms): 55 to 231 s each on 16 vCPUs (AMD EPYC, Intel Xeon).", "r²SCAN+rVV10 single point of a slab in our DFT code, 3 runs (56 to 200 atoms): 39 to 132 s each on 16 vCPUs (AMD EPYC, Intel Xeon)."]}